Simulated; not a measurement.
{"formula": "Y2Ru3Sn5", "space_group": "Ibam", "property": "plasma frequency and Fermi velocity", "method": {"name": "r²SCAN", "program": "The DFT code and BoltzTraP2 26.3.1", "known_error": "In our tests on 28 metals, its plasma frequencies missed the measured ones by 13% in the median and were mostly too high, most of all in the magnets Fe and FeSn, at 1.7 and 2.6 times the measured."}, "notes": ["BoltzTraP2 interpolated the bands from 4508 irreducible k-points. The sums over the Fermi surface are at 300 K, without spin–orbit coupling. The plasma frequency is Drude's, unscreened. All electrons are taken to have one mean free path λ, which isn't calculated. Correlations that make electrons heavier are left out."], "caution": "Some of these results are doubtful; see the notes after them.", "values": {"plasma_frequency_eV": 1.36, "rms_fermi_velocity_1e5_m_per_s": 2.6, "resistivity_times_mean_free_path_1e-16_ohm_m2": 74.4, "lowest_plasma_frequency_eV": 0.99, "highest_plasma_frequency_eV": 1.61, "resistivity_times_mean_free_path_along_best_axis_1e-16_ohm_m2": 55.2, "resistivity_times_mean_free_path_along_worst_axis_1e-16_ohm_m2": 126}, "structure": {"cell": {"a": 10.45, "b": 13.424, "c": 6.088}, "sites": [["Y", "8j", 0.2234, 0.3444, 0], ["Ru", "4a", 0, 0, 0.25], ["Ru", "8j", 0.0883, 0.6502, 0], ["Sn", "4b", 0.5, 0, 0.25], ["Sn", "8g", 0, 0.2042, 0.25], ["Sn", "8j", 0.1856, 0.0748, 0]], "relaxed_in": "r²SCAN", "starting_structure": "a guess, made by putting other elements into another crystal's structure, and relaxing or resizing it with learned potentials"}, "ground_state": {"method": "r²SCAN", "program": "dft", "energy_above_hull_meV_per_atom": 39, "magnetic_order": "none"}, "notes_on_the_results": {"notes": ["The plasma frequency is 1.61 eV along c, 1.40 along a and 0.99 along b, with a root mean square of 1.36. On their own k-mesh, these sums have 0.22 states per eV and atom at the Fermi level.", "The resistivity times λ is 55.2 × 10⁻¹⁶ Ω m² along c, 70.0 along a and 126 along b, with a harmonic mean of 74.4.", "In this method it has few carriers, whose number rests on a slight overlap of the bands, so these figures are only rough."]}, "run_times": {"this_property": ["r²SCAN single point with band energies, 16 runs (20 atoms, 135 k-points): from 12 s (bands at 38 k-points) to 3.6 min (bands at 902 k-points) on 16 vCPUs, summing to 29 min.", "BoltzTraP2, band interpolation and Boltzmann transport, 5 runs (20 atoms, 8 bands): from 2 s (38 irreducible k-points) to 18 s (1,718 irreducible k-points) on 4 vCPUs (AMD EPYC), summing to 29 s.", "BoltzTraP2, band interpolation and Boltzmann transport (20 atoms, 8 bands, 4,508 irreducible k-points): 63 s on 32 vCPUs (Intel Xeon).", "Together these used 8.3 vCPU-hours."]}}